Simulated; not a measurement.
{"property": "how strain changes a point defect's energies", "host": "4H-SiC", "formula": "SiC", "defect": "S on a site of Si", "symbol": "S_Si", "method": "Plane-wave PAW DFT, in a supercell of 400 sites with one k-point at Γ, Gaussian smearing of 0.01 eV and no symmetry, at 0 K and without vibrations, dispersion or spin–orbit coupling. Each charge starts from its own lowest site, structure and spin, which a search of many sites, rebonded shapes and random moves had found in r²SCAN and HSE06, without strain. HSE06 relaxed the atoms to 0.005 eV/Å without strain, and to 0.01 at each strain of the series. DD-r²SCAN and r²SCAN each moved the atoms again, without strain. Each method has its own lattice and elastic constants, and its cutoff's middle is 390 eV in HSE06, 450 eV in DD-r²SCAN and 450 eV in r²SCAN. DD-r²SCAN is a dielectric-dependent global hybrid on r²SCAN, whose 15.1% of exact exchange is the inverse of r²SCAN's optical permittivity. G₀W₀ gives only the slope of the host's gap, on r²SCAN's orbitals and lattice and among 6×6×2 k-points. Each relaxed cell was searched for lower electronic states, with an open shell's net spin held. A strained one starts from the unstrained structure and magnetic order, so another form may come lower under strain. Dipoles come from the stress less the perfect supercell's, averaged over the defect's own symmetry. Charged formation energies have Kumagai and Oba's correction, with r²SCAN's static permittivity and its slope in the strain. Their dipoles take the band edge's own slope, in place of the program's estimated offset.", "known_error": "Against measurements, and as a share of their mean size, HSE06 missed the volumes of 12 dopants in Si, Ge, GaAs and diamond by 20% on average, the pressure shifts of 16 levels in Si, Ge, GaAs and InP by 19%, and the traceless dipoles of 6 defects in Si and diamond by 26%, with every clear sign right. Most of those levels' shifts are largely the band's own. No other host was checked, and so no oxide or nitride.", "definitions": "Strain and stress are positive in tension. The conventional cell's a lies along x and its b in the plane of x and y, and tensors are listed as xx, yy, zz, yz, xz and xy. The elastic dipole is minus the formation energy's slope in the strain, with the atoms' chemical potentials fixed. The relaxation volume is that energy's slope in the pressure, where 1 Å³ is 6.24 meV/GPa. It's the crystal's change of volume at a fixed number of sites. An atom's listed neighbours are only its nearest, and may leave out bonds that are over about a tenth longer. A charged defect's values depend on where its electrons go, and have the Fermi level tied to the valence band's top unless they name the conduction band. Where a strain splits either edge, dipoles and slopes take its mean, while the series takes the highest valence state and the lowest conduction one. Under biaxial strain the crystal is a film on the named plane with a free face, and under uniaxial stress a bar along the named direction with free sides, both by linear elasticity. Slopes are for the printed orientation under each equivalent plane or direction. The series takes at each sign the one that lowers the energy most, as if the defect could turn. Each charge is oriented and turned by itself, so the difference of two charges' printed slopes needn't be a level's. The values hold only for the printed form and its copies under the host's symmetry. Any form on an unlike site or along an unlike bond (basal instead of along c, or the reverse) wasn't strained, though it can lie close in energy and have slopes of the other sign.", "notes": ["At the charge +1: The search met a lower arrangement of the same atoms, as another defect or with the host rebuilt, so this one is only metastable.", "By the search it can also take the charge -2 and -1, at which it wasn't strained.", "At a biaxial strain of -2% in HSE06, the charge 0 may have changed its form, as an atom moved 0.32 Å and its energy is 37 meV lower than the stresses account for."], "host_crystal": {"space_group": "P6_3mc", "a_b_c_Å": {"HSE06": [3.073, 3.073, 10.056], "DD-r²SCAN": [3.069, 3.069, 10.048], "r²SCAN": [3.078, 3.078, 10.077]}, "volume_per_atom_Å3": {"HSE06": 10.28, "DD-r²SCAN": 10.25, "r²SCAN": 10.33}, "bulk_modulus_GPa": {"HSE06": 233, "DD-r²SCAN": 235, "r²SCAN": 227}, "elastic_constants_in_HSE06_GPa": {"C11": 528, "C12": 115, "C13": 58, "C33": 577, "C44": 171, "C66": 207}, "band_gap_eV": {"HSE06": 3.15, "DD-r²SCAN": 3.51, "r²SCAN": 2.61}, "gap_under_pressure_meV_per_GPa": {"HSE06": 2.4, "DD-r²SCAN": 3.0, "r²SCAN": 2.2, "G₀W₀": 4.4}, "dipole_to_add_per_unit_charge_for_the_conduction_band_in_HSE06_eV": [-2.6, -2.6, 6.7, 0.0, 0.0, 0.0]}, "states": [{"charge": 2, "net_spin_μB": 0, "structure_in_HSE06": {"point_group_within_0.1_Å": "3m", "in_words": "One S has 4 C at 1.78 to 1.79 Å, and lies on a site of Si, which in the perfect crystal has 4 neighbours at a mean 1.88 Å.", "nearest_atoms_Å": ["S 0.00 0.00 0.00", "C 1.46 -0.84 -0.59", "C 0.00 0.00 1.79", "C 0.00 1.68 -0.59", "C -1.46 -0.84 -0.59"]}, "Bader_charges_and_volumes_in_HSE06": "S +0.48 e and 11.0 Å³; the perfect host's C -2.87 e and 16.3 Å³; the perfect host's Si +2.87 e and 4.3 Å³", "elastic_dipole_eV": {"HSE06": [-1.9, -1.9, -10.8, 0.0, 0.0, 0.0], "DD-r²SCAN": [-1.8, -1.8, -10.7, 0.0, 0.0, 0.0], "r²SCAN": [-1.0, -1.0, -10.1, 0.0, 0.0, 0.0]}, "relaxation_volume_Å3": {"HSE06": -3.4, "DD-r²SCAN": -3.3, "r²SCAN": -2.9}, "relaxation_volume_with_the_Fermi_level_at_the_conduction_band_Å3": {"HSE06": -2.6, "DD-r²SCAN": -2.3, "r²SCAN": -2.2}, "slopes_of_the_formation_energy": {"meV_per_%_of_biaxial_strain": {"(0 0 1)": {"HSE06": 17, "DD-r²SCAN": 16, "r²SCAN": 3}}, "meV_per_%_of_strain_under_uniaxial_stress": {"[1 0 0], [1 1 0], [0 1 0]": {"HSE06": 7, "DD-r²SCAN": 6, "r²SCAN": 1}}}}, {"charge": 1, "net_spin_μB": 1, "structure_in_HSE06": {"point_group_within_0.04_Å": "m", "in_words": "One S has 3 C at 1.79 to 1.80 Å, and lies 0.17 Å from a site of Si, which in the perfect crystal has 4 neighbours at a mean 1.88 Å. The largest moments, in μB, are 0.39 on C and 0.18 on S.", "nearest_atoms_Å": ["S 0.00 0.00 0.00", "C 0.08 -0.04 1.79", "C 0.08 1.67 -0.64", "C -1.41 -0.91 -0.64", "C 1.90 -1.09 -0.77"]}, "Bader_charges_and_volumes_in_HSE06": "S +0.33 e and 12.6 Å³", "elastic_dipole_eV": {"HSE06": [8.4, 3.0, -4.6, 2.1, -3.6, -4.7], "DD-r²SCAN": [9.0, 3.4, -4.3, 2.3, -3.9, -4.9], "r²SCAN": [9.1, 3.6, -4.2, 2.1, -3.7, -4.8]}, "relaxation_volume_Å3": {"HSE06": 1.5, "DD-r²SCAN": 1.8, "r²SCAN": 2.0}, "relaxation_volume_with_the_Fermi_level_at_the_conduction_band_Å3": {"HSE06": 1.9, "DD-r²SCAN": 2.3, "r²SCAN": 2.3}, "slopes_of_the_formation_energy": {"meV_per_%_of_biaxial_strain": {"(0 0 1)": {"HSE06": -123, "DD-r²SCAN": -132, "r²SCAN": -134}}, "meV_per_%_of_strain_under_uniaxial_stress": {"[1 0 0], [0 1 0]": {"HSE06": -81, "DD-r²SCAN": -87, "r²SCAN": -87}, "[1 1 0]": {"HSE06": 17, "DD-r²SCAN": 16, "r²SCAN": 13}}}}, {"charge": 0, "net_spin_μB": 0, "structure_in_HSE06": {"point_group_within_0.1_Å": "m", "in_words": "One S has 3 C at 1.79 to 1.80 Å, and lies 0.25 Å from a site of Si, which in the perfect crystal has 4 neighbours at a mean 1.88 Å. The host's other largest moves are C by 0.41 Å.", "nearest_atoms_Å": ["S 0.00 0.00 0.00", "C 0.12 -0.07 1.79", "C -1.38 -0.94 -0.66", "C 0.13 1.66 -0.66", "C 2.07 -1.20 -0.85"]}, "Bader_charges_and_volumes_in_HSE06": "S +0.27 e and 13.0 Å³", "elastic_dipole_eV": {"HSE06": [12.4, 4.9, -1.3, 2.3, -4.0, -6.5], "DD-r²SCAN": [12.9, 5.2, -1.0, 2.4, -4.2, -6.7], "r²SCAN": [13.0, 5.3, -1.2, 2.3, -4.0, -6.7]}, "relaxation_volume_Å3": {"HSE06": 3.7, "DD-r²SCAN": 3.9, "r²SCAN": 4.0}, "slopes_of_the_formation_energy": {"meV_per_%_of_biaxial_strain": {"(0 0 1)": {"HSE06": -176, "DD-r²SCAN": -183, "r²SCAN": -185}}, "meV_per_%_of_strain_under_uniaxial_stress": {"[1 0 0], [0 1 0]": {"HSE06": -115, "DD-r²SCAN": -120, "r²SCAN": -120}, "[1 1 0]": {"HSE06": 21, "DD-r²SCAN": 21, "r²SCAN": 18}}}}], "levels": [{"transition": "(+2/+1)", "above_the_valence_band_eV": {"HSE06": 2.05, "DD-r²SCAN": 2.1, "r²SCAN": 1.51}, "growth_of_its_distance_from_the_valence_band_meV_per_GPa": {"HSE06": 31, "DD-r²SCAN": 32, "r²SCAN": 30}, "growth_of_its_distance_from_the_conduction_band_meV_per_GPa": {"HSE06": -28, "DD-r²SCAN": -29, "r²SCAN": -28}}, {"transition": "(+1/0)", "above_the_valence_band_eV": {"HSE06": 2.13, "DD-r²SCAN": 2.35, "r²SCAN": 1.75}, "growth_of_its_distance_from_the_valence_band_meV_per_GPa": {"HSE06": 13, "DD-r²SCAN": 13, "r²SCAN": 13}, "growth_of_its_distance_from_the_conduction_band_meV_per_GPa": {"HSE06": -11, "DD-r²SCAN": -10, "r²SCAN": -10}}], "agreement_of_the_methods": "Each of the defect's volumes and slopes has 3 methods. Of the 16 that aren't close to zero, they agree on every sign, and their range is a median 10% of the largest size. They agree on the order of the charges' volumes.", "series_in_HSE06": {"hydrostatic_pressure": {"volume_change_%": [-1.5, 0.0, 1.5], "pressure_GPa": [3.6, 0.0, -3.38], "band_gap_eV": [3.154, 3.146, 3.137], "charge_+2": {"change_in_formation_energy_meV": [-76, 0, 72], "the_same_at_the_conduction_band_meV": [-59, 0, 54], "mean_distance_from_S_to_its_4_nearest_C_Å": [1.774, 1.784, 1.795]}, "charge_+1": {"change_in_formation_energy_meV": [31, 0, -36], "the_same_at_the_conduction_band_meV": [39, 0, -45], "mean_distance_from_S_to_its_3_nearest_C_Å": [1.782, 1.794, 1.805]}, "charge_0": {"change_in_formation_energy_meV": [78, 0, -81], "mean_distance_from_S_to_its_3_nearest_C_Å": [1.785, 1.796, 1.808]}, "(+2/+1)_above_the_valence_band_eV": [2.155, 2.048, 1.941], "(+1/0)_above_the_valence_band_eV": [2.18, 2.132, 2.087]}, "biaxial_strain_on_(0 0 1)": {"strain_%": [-2.0, -1.0, 0.0, 1.0, 2.0], "stress_GPa": [-13.71, -6.58, 0.0, 6.06, 11.62], "volume_change_per_unit_strain": 1.8, "band_gap_eV": [2.986, 3.073, 3.146, 3.145, 3.042], "rise_of_the_valence_top_beyond_its_mean_slope_meV": [14, 3, 0, 62, 158], "charge_+2": {"change_in_formation_energy_meV": [-19, -13, 0, 137, 334], "the_same_at_the_conduction_band_meV": [-338, -159, 0, 135, 126], "mean_distance_from_S_to_its_4_nearest_C_Å": [1.76, 1.772, 1.784, 1.797, 1.81]}, "charge_+1": {"change_in_formation_energy_meV": [223, 118, 0, -69, -117], "the_same_at_the_conduction_band_meV": [63, 45, 0, -70, -221], "mean_distance_from_S_to_its_3_nearest_C_Å": [1.769, 1.781, 1.794, 1.806, 1.817]}, "charge_0": {"change_in_formation_energy_meV": [232, 165, 0, -185, -384], "mean_distance_from_S_to_its_3_nearest_C_Å": [1.764, 1.783, 1.796, 1.809, 1.822]}, "(+2/+1)_above_the_valence_band_eV": [2.29, 2.18, 2.048, 1.842, 1.597], "(+1/0)_above_the_valence_band_eV": [2.141, 2.179, 2.132, 2.016, 1.865], "notes": ["At -2% and -1%, the two levels of the charge +1 are in reverse order, so it isn't stable at any Fermi level there."]}, "uniaxial_stress_along_[1 0 0]_unless_another_is_named": {"strain_%": [-1.0, 0.0, 1.0], "stress_GPa": [-5.12, 0.0, 4.87], "volume_change_per_unit_strain": 0.71, "band_gap_eV": [3.04, 3.146, 3.068], "rise_of_the_valence_top_beyond_its_mean_slope_meV": [55, 0, 50], "charge_+2": {"change_in_formation_energy_meV": [101, 0, 104], "the_same_at_the_conduction_band_meV": [-110, 0, -52], "mean_distance_from_S_to_its_4_nearest_C_Å": [1.779, 1.784, 1.789]}, "charge_+1": {"direction": ["[1 1 0]", null, "[1 0 0]"], "change_in_formation_energy_meV": [37, 0, -38], "the_same_at_the_conduction_band_meV": [-69, 0, -116], "mean_distance_from_S_to_its_3_nearest_C_Å": [1.787, 1.794, 1.797]}, "charge_0": {"direction": ["[1 1 0]", null, "[1 0 0]"], "change_in_formation_energy_meV": [-23, 0, -126], "mean_distance_from_S_to_its_3_nearest_C_Å": [1.789, 1.796, 1.801]}, "(+2/+1)_above_the_valence_band_eV": [1.984, 2.048, 1.906], "(+1/0)_above_the_valence_band_eV": [2.072, 2.132, 2.045]}}, "run_times": ["HSE06 relaxation and search for lower states of the perfect supercell, in the DFT code (400 atoms): 36 s on one H200.", "HSE06 relaxation and search for lower states, in the DFT code, 4 runs (400 atoms): 34 to 60 s each on one H100.", "HSE06 relaxations and searches for lower states under strain of the perfect supercell, in the DFT code, 3 runs (400 atoms): 63 to 113 s each on one H200.", "HSE06 relaxations and searches for lower states under strain, in the DFT code, 3 runs (400 atoms): 204 to 271 s each on one H100.", "HSE06 relaxations and searches for lower states under strain of the perfect supercell, in the DFT code (400 atoms): 61 s on one H100.", "DD-r²SCAN relaxation and search for lower states of the perfect supercell, in the DFT code (400 atoms): 45 s on one H100.", "DD-r²SCAN relaxation and search for lower states, in the DFT code, 3 runs (400 atoms): 46 to 51 s each on one H100.", "r²SCAN relaxation and search for lower states of the perfect supercell, in the DFT code (400 atoms): 122 s on 16 vCPUs (AMD EPYC).", "r²SCAN relaxation and search for lower states, in the DFT code, 3 runs (400 atoms): 144 to 170 s each on 16 vCPUs (AMD EPYC)."]}